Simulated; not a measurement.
{"formula": "ScAgGa2", "space_group": "Cmcm", "property": "plasma frequency and Fermi velocity", "method": {"name": "r²SCAN", "program": "The DFT code and BoltzTraP2 26.3.1", "known_error": "In our tests on 28 metals, its plasma frequencies missed the measured ones by 13% in the median and were mostly too high, most of all in the magnets Fe and FeSn, at 1.7 and 2.6 times the measured."}, "notes": ["BoltzTraP2 interpolated the bands from 1623 irreducible k-points. The sums over the Fermi surface are at 300 K, without spin–orbit coupling. The plasma frequency is Drude's, unscreened. All electrons are taken to have one mean free path λ, which isn't calculated. Correlations that make electrons heavier are left out."], "caution": "The crystal's structure or ground state is in some doubt; see the notes after the results.", "values": {"plasma_frequency_eV": 4.32, "rms_fermi_velocity_1e5_m_per_s": 5.77, "resistivity_times_mean_free_path_1e-16_ohm_m2": 16.2, "lowest_plasma_frequency_eV": 3.85, "highest_plasma_frequency_eV": 4.93, "resistivity_times_mean_free_path_along_best_axis_1e-16_ohm_m2": 13.1, "resistivity_times_mean_free_path_along_worst_axis_1e-16_ohm_m2": 18.7}, "structure": {"cell": {"a": 4.311, "b": 10.235, "c": 6.441}, "sites": [["Sc", "4c", 0, 0.0843, 0.25], ["Ag", "4c", 0, 0.7956, 0.25], ["Ga", "8f", 0, 0.3822, 0.0486]], "relaxed_in": "r²SCAN", "starting_structure": "a guess, made by putting other elements into a known structure and scaling its cell"}, "ground_state": {"method": "r²SCAN", "program": "dft", "energy_above_hull_meV_per_atom": 60, "magnetic_order": "none"}, "notes_on_the_results": {"notes": ["The plasma frequency is 4.93 eV along b, 4.11 along a and 3.85 along c, with a root mean square of 4.32. On their own k-mesh, these sums have 0.38 states per eV and atom at the Fermi level.", "The resistivity times λ is 13.1 × 10⁻¹⁶ Ω m² along b, 18.0 along a and 18.7 along c, with a harmonic mean of 16.2.", "The remaining notes are on the crystal's structure and ground state.", "Another structure of this formula, one built by analogy with a form of TbAgGa₂, in space group Pnma, lies 55 meV per atom below the crystal."]}, "run_times": {"this_property": ["r²SCAN single point with band energies (8 atoms, 288 k-points, bands at 108 k-points): 29 s on 4 vCPUs (Intel Xeon).", "r²SCAN single point with band energies, 6 runs (8 atoms, 288 k-points): from 11 s (bands at 320 k-points) to 39 s (bands at 1,623 k-points) on 16 vCPUs, summing to 2.4 min.", "BoltzTraP2, band interpolation and Boltzmann transport, 4 runs (8 atoms, 6 bands): from 5 s (108 irreducible k-points) to 17 s (1,623 irreducible k-points) on 4 vCPUs (Intel Xeon), summing to 38 s.", "Together these used 43 vCPU-minutes."]}}